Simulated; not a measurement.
{"formula": "Y4ZnGe3", "space_group": "Pmm2", "property": "Bader charges", "method": {"name": "r²SCAN, with Bader's analysis of the density", "program": "our DFT code", "known_error": "In our tests on over 100 crystals, our DFT code's and VASP's mean charges of an element differed by 0.01 e in the median, and by about 0.3 e at most, in perchlorates, where our DFT code's match a calculation with all the electrons."}, "notes": ["Sites are numbered by element in the order of the structure's list, and are given only where an element's atoms differ by 0.05 e or more.", "A Bader charge is not an oxidation state: in a salt it's usually smaller, and in an alloy it also counts how the atoms share the space.", "Our own script averages the atoms' charges, and gives any maximum of the density on a bond between two like atoms of a non-metal or metalloid to those atoms.", "Electrons between the atoms, as in an electride, count as an atom's unless the density has a maximum there."], "caution": "The crystal's structure or ground state is in some doubt; see the notes after the results.", "structure": {"cell": {"a": 4.01, "b": 4.256, "c": 10.806}, "sites": [["Y", "1a", 0, 0, 0], ["Y", "1b", 0, 0.5, 0.4977], ["Y", "1c", 0.5, 0, 0.2757], ["Y", "1d", 0.5, 0.5, 0.7783], ["Zn", "1a", 0, 0, 0.7099], ["Ge", "1b", 0, 0.5, 0.2237], ["Ge", "1c", 0.5, 0, 0.5593], ["Ge", "1d", 0.5, 0.5, 0.0559]], "relaxed_in": "r²SCAN", "starting_structure": "a guess, made by putting other elements into a known structure and scaling its cell"}, "values": {"mean_charges_e": {"Y": 1.55, "Zn": -1.28, "Ge": -1.64}, "charges_of_unlike_sites_e": {"Y1": 1.53, "Y2": 1.58, "Y3": 1.55, "Y4": 1.54, "Ge1": -1.56, "Ge2": -1.8, "Ge3": -1.57}, "mean_basin_volumes_Å3": {"Y": 17.4, "Zn": 26.3, "Ge": 29.5}}, "ground_state": {"method": "r²SCAN", "program": "our DFT code", "energy_above_hull_meV_per_atom": 62, "magnetic_order": "ferromagnetic", "kind_of_order_is_decided_in_this_method": false}, "notes_on_the_results": {"notes": ["The remaining notes are on the crystal's structure and ground state.", "The magnetic order is undecided, since a rougher run with opposed spins, which are slight within the atomic spheres, ended near or below parallel spins and wasn't followed up. DFT often gives a metal weak moments that the real one lacks, so this one's may not be real."]}, "run_times": {"this_property": ["Our DFT code, r²SCAN single point with Bader charges (8 atoms, 486 k-points, spin-polarised): 71 s on 16 vCPUs (AMD EPYC)."]}}